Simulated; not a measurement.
{"property": "segregation of a dopant, solute or vacancy to a planar fault", "host": "GaN", "host_structure": "wurtzite", "fault": "I1 stacking fault on (0 0 0 1)", "guest": "Bi on a site of N, neutral", "series": ["Guests on sites of N at the I1 stacking fault on (0 0 0 1) in wurtzite GaN"], "definition": "A segregation energy is that of the cell with the guest at a site, less that with it at the reference, 11.3 Å from the fault's middle. A negative one means that the fault binds the guest. The record is for this charge alone, which needn't be the stable one.", "method": "r²SCAN, with plane waves and PAW, in a fixed periodic cell of 216 sites, in which the faults lie 23 Å apart and the guest 11.0 Å from its images. The learned potential PET-MAD, which knows no charge, relaxed 24 starts, with the guest or its neighbours pushed off each site. r²SCAN relaxed every atom, from each ideal site, shaken and without symmetry. The plane waves faded out smoothly about a cutoff of 510 eV, with Gaussian smearing of 0.01 eV, and energies are taken to zero width. The k-mesh was 2×2×1, shifted off Γ. The DFT code's search for lower electronic states ran on each final structure, and included magnetic ones. HSE06 and PBEsol repeated the main sites as single points on r²SCAN's structures, at 480 and 480 eV. The structures were scaled by 1.000 for PBEsol, which brings the pure host to that functional's own volume. There is no spin–orbit coupling, and no vibration or temperature. Neighbours are listed out to 2.37 Å, or to 1.22 times the nearest one's distance if that is more.", "known_errors": "No segregation energy has been checked against a measurement. Wider or longer cells moved ten guests' energies by 0.003 eV (3%) on average, and at most by 0.019. A search with about three times the starts, and harder shakes, changed one of 32 cases drawn at random by over 0.01 eV: an interstitial H, by 0.08. None of those guests had a lone pair.", "segregation_energy_on_the_site_nearest_the_fault's_middle_eV": {"r2SCAN": -0.054, "HSE06": -0.074, "PBEsol": -0.039}, "agreement": "The methods agree on the sign. They span 0.035, or 63% of their mean size.", "lowest_site_near_the_fault": {"height_ang": -1.62, "segregation_energy_eV": {"r2SCAN": -0.087, "HSE06": -0.098, "PBEsol": -0.073}}, "sites": [{"height_ang": 0.98, "segregation_energy_eV": {"r2SCAN": -0.054, "HSE06": -0.074, "PBEsol": -0.039}, "r2SCAN": {"without_the_guest": {"stacking": "cubic", "neighbours_ang": "3 Ga at 1.947, 1 Ga at 1.955", "bader_charge_e": -1.66}, "neighbours_ang": "3 Ga at 2.410, 1 Ga at 2.419", "move_off_the_site_ang": 0.09, "bader_charge_e": -0.74, "gap_on_a_mesh_that_misses_the_band_edges_eV": 2.07}}, {"height_ang": -1.62, "segregation_energy_eV": {"r2SCAN": -0.087, "HSE06": -0.098, "PBEsol": -0.073}, "r2SCAN": {"without_the_guest": {"stacking": "hexagonal", "neighbours_ang": "3 Ga at 1.946, 1 Ga at 1.953", "bader_charge_e": -1.66}, "neighbours_ang": "3 Ga at 2.406, 1 Ga at 2.426", "move_off_the_site_ang": 0.05, "bader_charge_e": -0.73, "gap_on_a_mesh_that_misses_the_band_edges_eV": 2.04}}, {"height_ang": 3.57, "segregation_energy_eV": {"r2SCAN": 0.033}, "r2SCAN": {"without_the_guest": {"stacking": "hexagonal", "neighbours_ang": "3 Ga at 1.946, 1 Ga at 1.953", "bader_charge_e": -1.67}, "neighbours_ang": "4 Ga at 2.409", "move_off_the_site_ang": 0.05, "bader_charge_e": -0.75, "gap_on_a_mesh_that_misses_the_band_edges_eV": 2.1}}, {"height_ang": -4.21, "segregation_energy_eV": {"r2SCAN": 0.003}, "r2SCAN": {"without_the_guest": {"stacking": "hexagonal", "neighbours_ang": "3 Ga at 1.946, 1 Ga at 1.953", "bader_charge_e": -1.67}, "neighbours_ang": "3 Ga at 2.411, 1 Ga at 2.420", "move_off_the_site_ang": 0.08, "bader_charge_e": -0.75, "gap_on_a_mesh_that_misses_the_band_edges_eV": 2.02}}, {"height_ang": -9.39, "segregation_energy_eV": {"r2SCAN": 0.0}, "r2SCAN": {"without_the_guest": {"stacking": "hexagonal", "neighbours_ang": "3 Ga at 1.946, 1 Ga at 1.953", "bader_charge_e": -1.67}, "neighbours_ang": "3 Ga at 2.411, 1 Ga at 2.421", "move_off_the_site_ang": 0.08, "bader_charge_e": -0.75, "gap_on_a_mesh_that_misses_the_band_edges_eV": 2.06}}, {"height_ang": 11.35, "role": "the reference", "stands_at_eV": 0.0, "r2SCAN": {"without_the_guest": {"stacking": "hexagonal", "neighbours_ang": "3 Ga at 1.946, 1 Ga at 1.953", "bader_charge_e": -1.67}, "neighbours_ang": "3 Ga at 2.411, 1 Ga at 2.421", "move_off_the_site_ang": 0.08, "bader_charge_e": -0.75, "gap_on_a_mesh_that_misses_the_band_edges_eV": 2.07}}], "change_in_the_fault's_energy_for_each_percent_of_those_sites_mJ_per_m2": {"about": "It's an estimate for dilute guests spread at random, with no segregation. One part sums the energies on the 4 atomic planes of N nearest the fault, and is uncertain by about 0.4, from the reference alone. The other is from the fault's own stress, as each per cent changes the lattice by +0.391%, taken as alike along all axes.", "r2SCAN": -1.2, "its_parts": {"from_the_sites": -1.9, "from_the_lattice": 0.7}}, "relaxation_volume_at_the_reference_from_the_cell's_pressure_r2SCAN_ang3": 26.7, "clean_fault_r2SCAN": {"energy_mJ_per_m2": 25.0, "expansion_along_the_normal_ang": 0.005, "volume_for_each_site_ang3": 11.38}, "perfect_crystal_r2SCAN": {"space_group": "P6_3mc (186)", "unstrained_cell_to_which_the_indices_refer": {"a_ang": 3.184, "b_ang": 3.184, "c_ang": 5.184, "alpha": 90.0, "beta": 90.0, "gamma": 120.0}, "bulk_modulus_at_fixed_shape_and_sites_GPa": 197, "unstrained_gap_eV": 2.37}, "structures_r2SCAN": {"about": "The atoms are those nearest the guest, in Å from it, with z along the fault's normal.", "cell_ang": [[9.551, -5.514, 0.0], [0.0, 11.029, 0.0], [-1.592, 0.919, 23.334]], "at_a_height_of_0.98_ang": ["Bi 0.000 0.000 0.000", "Ga 0.000 -2.243 0.880", "Ga 1.943 1.122 0.880", "Ga -1.943 1.122 0.880", "Ga 0.000 0.000 -2.419", "Ga 0.000 0.000 3.274", "N 1.673 -0.966 -2.647", "N -1.673 -0.966 -2.647", "N 0.000 1.932 -2.647", "N 1.664 2.870 0.093", "N 3.318 0.006 0.093", "N -1.654 -2.877 0.093", "N 1.653 -2.876 0.093", "N -1.665 2.870 0.093", "N -3.318 0.006 0.093", "N 0.000 -1.921 2.799", "N 1.663 0.961 2.799", "N -1.664 0.961 2.798"], "at_the_reference": ["Bi 0.000 0.000 0.000", "Ga -1.941 1.120 0.888", "Ga -0.001 -2.241 0.889", "Ga 1.941 1.121 0.889", "Ga 0.000 0.000 -2.421", "Ga 0.000 0.000 3.277", "N 0.000 -1.928 -2.665", "N 1.669 0.964 -2.665", "N -1.670 0.964 -2.665", "N 1.674 2.862 0.086", "N 3.316 0.019 0.086", "N -1.642 -2.881 0.086", "N 1.641 -2.881 0.086", "N -3.316 0.019 0.086", "N -1.675 2.862 0.086", "N -1.663 0.960 2.801", "N 1.662 0.960 2.801", "N 0.000 -1.920 2.801"]}, "run_times": ["r²SCAN relaxation of the perfect crystal, in the DFT code (4 atoms): 12 s on 8 vCPUs (AMD EPYC).", "r²SCAN relaxation of a fault, with single points of it and of the perfect crystal, in the DFT code (18 atoms): 34 s on 16 vCPUs (AMD EPYC).", "a search of a guest's sites and forms on the learned potential PET-MAD (216 atoms): 283 s on 16 vCPUs (AMD EPYC).", "r²SCAN runs of the wide cell without a guest, in the DFT code, 2 runs (216 atoms): 34 to 105 s each on 16 vCPUs (AMD EPYC).", "r²SCAN relaxation and single point of a guest at one site, in the DFT code, 6 runs (216 atoms): 295 to 397 s each on 16 vCPUs (AMD EPYC, Intel Xeon).", "HSE06 single points on r²SCAN's structures, in the DFT code (216 atoms): 3,619 s on 32 vCPUs (AMD EPYC 9755).", "PBEsol search for the perfect crystal's volume, in the DFT code (4 atoms): 4 s on 8 vCPUs (AMD EPYC).", "PBEsol single points on r²SCAN's structures, in the DFT code, 3 runs (216 atoms): 189 to 215 s each on 16 vCPUs (Intel Xeon 6975P-C)."]}